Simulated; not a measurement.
{"property": "binding of a point defect to a dislocation", "host": "Zr", "host_structure": "hcp", "dislocation": "prismatic ⟨a⟩ edge dislocation", "burgers_vector": "1/3⟨11-20⟩, 3.18 Å long", "line": "[0001]", "glide_plane": "{1-100}", "defect": "Si in place of Zr", "series": ["Substitutes for Zr, and its vacancy, at the prismatic ⟨a⟩ edge dislocation in Zr, by defect", "Si in place of Zr at the dislocations of Zr, by dislocation", "Substitutional Si at the prismatic ⟨a⟩ edge dislocation in hcp elements, by host"], "definition": "The defect's energy in the perfect crystal less that at its best place found at the core, each over the same cell without it, so that a positive value means attraction. The defect is defined by the atoms added and removed, and may take any shape.", "cell": "A periodic cell of 648 atoms, 10.2 Å long along the line, has two straight dislocations of opposite sign. Each lies 25 Å from the nearest other, and the cell was strained to cancel its mean normal stresses across the line, which leaves shear stresses of up to 0.1 GPa. Like dislocations repeat every 43 Å on a glide plane, which makes a split or spread core narrower than a lone one. One dislocation takes the defect.", "method": "Plane-wave PAW DFT in our DFT code, at 0 K, with no vibrations or spin–orbit coupling. Every run has a cutoff of 330 eV (the middle of its fade, and below the program's default for many elements) and Gaussian smearing of 0.25 eV. PBEsol relaxed the structures, at its own lattice. The values in r²SCAN and RPBE are single points on those, scaled to each one's own volume. Each supercell's energy follows our DFT code's search for lower electronic states, magnetic ones included. The reference is a perfect supercell of 256 atoms with the same length along the line. Forces are under 0.02 eV/Å, with the atoms over 13 Å across the line from the defect held, on a 1×1×2 k-mesh that is shifted by a quarter step. Half-shifted meshes of 2×2×6 and 3×3×6 in the two cells, run from the same moments with no new search, change PBEsol's binding by +0.02 eV, which is added to each method's value. They also decide between places within 0.08 eV.", "search": "At the core the learned potential PET-MAD made 47 relaxations, from unlike sites and from random leaps. DFT relaxed 4 structures: the lowest of those and some sites picked for their strain or bonding. The perfect crystal was searched likewise, with 1 in DFT.", "known_errors": "This kind of calculation narrowly missed its check against measurements. r²SCAN gave 9 of 13 bindings within a factor of 1.5 (median error 18%), while H in Al, N in Fe, O in Ta and Ag in Al were 36 to 70% too weak. Differences between like cases had 13 of 16 signs right, but a median error of 53%, where 50% was allowed. That covers only the hosts Al, Fe, Ni, Cu, Ag, Ta and W. In a test with embedded-atom potentials, this cell bound a vacancy 27% more strongly in Mg and 57% more strongly in Zr than a cell over twice as wide. In 5 DFT repeats, a line at least half as long again changed the binding by 0.015 eV (3%) on average. In 11 random cases, a search twice as wide and from another seed changed none by over 0.03 eV (3%). On nine bindings in Al, Cu, Mo and W, eight of them in smaller cells, r²SCAN in VASP differed by 0.012 eV (2%) on average, and by at most 0.035 eV (9%). On 27 in Al, Nb and Ta it differed by 0.029 eV (4%) on average, and most for Fe, whose moments differed too: by 0.12 eV (14%) in Ta, and by 0.23 eV in Nb, where our DFT code found no binding. In 58 tests of r²SCAN, PBEsol and RPBE on small cells, these settings gave forces within 0.5% of those at 600 eV with the default cores.", "binding_energy_eV": {"PBEsol": 0.62, "r²SCAN": 0.87, "RPBE": 0.85}, "agreement": "All find attraction. They span 0.25 eV, or 32% of their mean size.", "by_place": {"about": "PBEsol's binding at each unlike place that it relaxed, on the relaxations' mesh, plus the finer meshes' change of the best place's binding. So the other rows can be 0.1 eV off.", "columns": ["x from the core's middle (Å)", "y", "the clean site's volume (% over the crystal's)", "nearest atoms", "binding (eV)"], "rows": [[1.0, -1.5, -4.2, "11 Zr at 2.74–3.20 Å", 0.62], [4.0, -1.4, -3.3, "11 Zr at 2.77–3.18 Å", 0.44], [19.2, 3.0, 0.0, "12 Zr at 3.00–3.12 Å", 0.05, "between the dislocations"], [2.1, 1.5, 9.0, "10 Zr at 2.72–3.07 Å", -0.6]]}, "structures_in_PBEsol": {"about": "Of the main states. Atoms are given in Å from the guest, with z along the line, and at the core y normal to {1-100}. The crystal's nearest neighbours are 3.17 Å apart. A Löwdin charge depends on its basis, and suits only a comparison of the two places.", "clean_core": {"atoms_unlike_the_crystal's_by_common_neighbour_analysis_in_5.12_ang_of_line": {"other": 16}}, "at_the_core": {"ang_from_the_core's_middle": 1.8, "side": "the extra half-plane's (compressed)", "clean_site's_Voronoi_volume_percent_over_the_crystal's": -4.2, "nearest_atoms": "11 Zr at 2.74–3.20 Å", "ang_off_its_site": 0.06, "host_atoms_that_moved_over_0.3_bonds": 0, "Lowdin_charge_e": -0.41, "moment_added_to_the_cell_muB": 0.0, "atoms": ["Si 0.00 0.00 0.00", "Zr 2.74 0.02 0.00", "Zr -2.74 -0.02 0.00", "Zr 0.06 2.82 0.00", "Zr 0.00 -1.52 -2.45", "Zr 0.00 -1.52 2.45", "Zr 1.49 -2.71 0.00", "Zr -1.47 -2.73 0.00", "Zr -1.47 1.21 2.57", "Zr 1.44 1.22 2.58", "Zr 1.44 1.22 -2.58", "Zr -1.47 1.21 -2.57", "Zr 3.02 -1.68 2.57", "Zr -3.03 -1.67 2.56", "Zr 3.02 -1.68 -2.57", "Zr -3.03 -1.67 -2.57", "Zr -3.27 2.99 0.00", "Zr 3.44 3.01 0.00"]}, "in_the_perfect_crystal": {"nearest_atoms": "12 Zr at 3.04–3.06 Å", "ang_off_its_site": 0.0, "host_atoms_that_moved_over_0.3_bonds": 0, "Lowdin_charge_e": -0.38, "moment_added_to_the_cell_muB": 0.0, "atoms": ["Si 0.00 0.00 0.00", "Zr -1.52 -0.88 2.49", "Zr 1.51 -0.88 2.49", "Zr -1.52 -0.88 -2.49", "Zr 1.52 -0.87 -2.49", "Zr 0.00 1.75 2.49", "Zr 0.00 1.75 -2.49", "Zr 1.50 -2.66 0.00", "Zr -3.05 0.03 0.00", "Zr 1.55 2.63 0.00", "Zr -1.55 2.63 0.00", "Zr -1.50 -2.66 0.00", "Zr 3.06 0.03 0.00", "Zr 3.21 1.86 2.59", "Zr 0.00 -3.71 2.59", "Zr 0.00 -3.71 -2.59", "Zr -3.21 1.86 -2.59", "Zr 3.22 1.86 -2.59", "Zr -3.22 1.86 2.59"]}}, "run_times": ["PBEsol relaxation of the host alone in the dipole's cell, with a search for lower electronic states, in our DFT code (648 atoms): 279 s on one H100.", "a search of a defect's sites and shapes, with the learned potential PET-MAD, 2 runs (256 to 648 atoms): 60 to 129 s each on 16 vCPUs (AMD EPYC).", "PBEsol relaxation of the defect in the dipole's cell, with a search for lower electronic states, in our DFT code, 4 runs (648 atoms): 210 to 237 s each on one H100.", "PBEsol single point of the host alone in the dipole's cell, on a finer mesh, in our DFT code (648 atoms): 116 s on one H100.", "PBEsol single point of the defect in the dipole's cell, on a finer mesh, in our DFT code (648 atoms): 122 s on one H100.", "r²SCAN single point of the defect in the dipole's cell, with a search for lower electronic states, in our DFT code (648 atoms): 471 s on one H100.", "r²SCAN single point of the host alone in the dipole's cell, with a search for lower electronic states, in our DFT code (648 atoms): 447 s on one H100.", "RPBE single point of the defect in the dipole's cell, with a search for lower electronic states, in our DFT code (648 atoms): 202 s on one H100.", "RPBE single point of the host alone in the dipole's cell, with a search for lower electronic states, in our DFT code (648 atoms): 210 s on one H100.", "PBEsol relaxation of the host alone in the perfect supercell, with a search for lower electronic states, in our DFT code (256 atoms): 39 s on one H100.", "PBEsol relaxation of the defect in the perfect supercell, with a search for lower electronic states, in our DFT code (256 atoms): 44 s on one H100.", "PBEsol single point of the host alone in the perfect supercell, on a finer mesh, in our DFT code (256 atoms): 26 s on one H100.", "PBEsol single point of the defect in the perfect supercell, on a finer mesh, in our DFT code (256 atoms): 28 s on one H100.", "r²SCAN single point of the defect in the perfect supercell, with a search for lower electronic states, in our DFT code (256 atoms): 68 s on one H100.", "r²SCAN single point of the host alone in the perfect supercell, with a search for lower electronic states, in our DFT code (256 atoms): 64 s on one H100.", "RPBE single point of the defect in the perfect supercell, with a search for lower electronic states, in our DFT code (256 atoms): 40 s on one H100.", "RPBE single point of the host alone in the perfect supercell, with a search for lower electronic states, in our DFT code (256 atoms): 40 s on one H100."]}